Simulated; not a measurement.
{"formula": "Hf2NiCu3", "space_group": "P4mm", "property": "plasma frequency and Fermi velocity", "method": {"name": "r²SCAN", "program": "The DFT code and BoltzTraP2 26.3.1", "known_error": "In our tests on 28 metals, its plasma frequencies missed the measured ones by 13% in the median and were mostly too high, most of all in the magnets Fe and FeSn, at 1.7 and 2.6 times the measured."}, "notes": ["BoltzTraP2 interpolated the bands from 225 irreducible k-points. The sums over the Fermi surface are at 300 K, without spin–orbit coupling. The plasma frequency is Drude's, unscreened. All electrons are taken to have one mean free path λ, which isn't calculated. Correlations that make electrons heavier are left out.", "These are the figures of the magnetic order that is given, and can change much with that order."], "caution": "The crystal's structure or ground state is in some doubt; see the notes after the results.", "structure": {"cell": {"a": 3.269, "c": 8.199}, "sites": [["Hf", "1a", 0, 0, 0], ["Hf", "1b", 0.5, 0.5, 0.4884], ["Ni", "1a", 0, 0, 0.3285], ["Cu", "1a", 0, 0, 0.6702], ["Cu", "1b", 0.5, 0.5, 0.17], ["Cu", "1b", 0.5, 0.5, 0.82]], "relaxed_in": "r²SCAN", "starting_structure": "a guess, made by putting other elements into a known structure and scaling its cell"}, "values": {"plasma_frequency_eV": 3.55, "rms_fermi_velocity_1e5_m_per_s": 4.78, "resistivity_times_mean_free_path_1e-16_ohm_m2": 20.0, "lowest_plasma_frequency_eV": 2.03, "highest_plasma_frequency_eV": 4.1, "resistivity_times_mean_free_path_along_best_axis_1e-16_ohm_m2": 14.9, "resistivity_times_mean_free_path_along_worst_axis_1e-16_ohm_m2": 64.6, "spin_polarisation_of_current_percent": -22}, "ground_state": {"method": "r²SCAN", "program": "dft", "energy_above_hull_meV_per_atom": 44, "magnetic_order": "ferromagnetic", "kind_of_order_is_decided_in_this_method": false}, "notes_on_the_results": {"notes": ["The plasma frequency is 4.10 eV in the ab plane and 2.03 along c, with a root mean square of 3.55.", "The resistivity times λ is 14.9 × 10⁻¹⁶ Ω m² in the ab plane and 64.6 along c, with a harmonic mean of 20.0.", "The mean plasma frequency is 2.21 eV for the majority spin and 2.78 eV for the minority spin, which add in squares. In these sums the two spins have 0.17 and 0.14 states per eV and atom, with root-mean-square velocities of 4.02 and 5.57 × 10⁵ m/s. With one relaxation time, the current's spin polarisation is 22%, in favour of the minority spin.", "The remaining notes are on the crystal's structure and ground state.", "The magnetic order is undecided, since a rougher run with opposed spins, which are slight within the atomic spheres, ended near or below parallel spins and wasn't followed up. DFT often gives a metal weak moments that the real one lacks, so this one's may not be real."]}, "run_times": {"this_property": ["r²SCAN single point with band energies (6 atoms, 968 k-points, bands at 92 k-points, spin-polarised): 40 s on 4 vCPUs (AMD EPYC).", "r²SCAN single point with band energies, 2 runs (6 atoms, 968 k-points, spin-polarised): 21 s (bands at 225 k-points) and 23 s (bands at 320 k-points) on 16 vCPUs.", "BoltzTraP2, band interpolation and Boltzmann transport, 2 runs (6 atoms): 6 s (6 bands, 225 irreducible k-points) and 7 s (8 bands, 92 irreducible k-points) on 4 vCPUs (AMD EPYC).", "Together these used 15 vCPU-minutes."]}}